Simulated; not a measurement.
{"series": "Selective deposition: GaMe₃ [trimethylgallium] on a layer of aniline on each surface", "what_changes": "the surface", "about": "These values are gathered from the members' own records, and the series may have further members that aren't given here. A pair of members is compared in the methods that have both. The methods disagree on it if two put it in opposite orders, each by more than any stated margin, and it's otherwise too close to tell if one is within that margin. Signs are counted likewise. A percentage is null where the mean size is within the margin. Agreement between methods doesn't show that they're right.", "quantities": [{"quantity": "the whole precursor's adsorption energy on the full layer, in eV", "methods_and_checks": ["Plane-wave PAW DFT on slabs in the DFT code. Learned potentials proposed the structures, r²SCAN+rVV10 converged them, and any other method is a single point on those. Energies have no zero-point terms. Each member has the fastest of its searched reactions, by transition-state theory at 250 °C and 10 Pa, so the sort can change along the series. A product can fall back until its by-product leaves, or until a further step uses it up, which is assumed to take a second. An H atom that splits off an arriving molecule on a metal is assumed not to return. The layer is one packing in a small periodic cell, on an ideal slab, and a missing molecule repeats in every cell. A real layer has a range of gaps, and boundaries and dirt, and can spread aside to make room. A co-reactant can also change it, as by hydrolysing a silane's remaining ligands. So these numbers don't say whether a real film grows. No barrier in a layer has been checked against a measurement. Forty cases on layers were searched again, from another seed and with twice the effort. In r²SCAN+rVV10, 76 bound states moved by 0.06 eV on average (5% of the binding), and three were lower by 0.2 to 0.9 eV. 126 reactions' tops moved by 0.15 eV (13% of their mean distance from the gas's level): 12 were lower by 0.2 to 1.3 eV, and 14 higher by 0.2 to 1.0. So the fastest rate at 250 °C moved over a hundredfold on 17 of 75 faces. Both searches share their potentials and their rules for sites, and can miss the same path. These are calculated steps on ideal slabs, and no forecast of whether or where a film grows, even where the methods agree. A rule that we built on such steps called 22 of 50 published cases of selective deposition rightly (44%), where always saying “no selectivity” gets 25."], "members": [{"member": "amorphous Al₂O₃ with 7.2 OH per nm²", "r²SCAN+rVV10": -0.42, "rev-vdW-DF2": -0.35, "optB88-vdW": -0.51, "HSE06-D3(BJ)": -0.44, "ωB97M-V": -0.46}, {"member": "amorphous HfO₂ with 6.7 OH per nm²", "r²SCAN+rVV10": -0.57, "rev-vdW-DF2": -0.45, "optB88-vdW": -0.64, "HSE06-D3(BJ)": -0.58, "ωB97M-V": -0.63}, {"member": "bare Mo(110)", "r²SCAN+rVV10": -0.71, "rev-vdW-DF2": -0.6, "optB88-vdW": -0.76}, {"member": "bare TiN(100)", "r²SCAN+rVV10": -0.5, "rev-vdW-DF2": -0.38, "optB88-vdW": -0.55}], "agreement": {"margin": 0.1, "all methods": {"on_each_member's_sign": {"agree": 4, "disagree": 0}, "on_each_pair's_order": {"agree": 3, "disagree": 0, "too_close_to_tell": 3}}, "rev-vdW-DF2 against r²SCAN+rVV10": {"on_each_member's_sign": {"agree": 4, "disagree": 0}, "on_each_pair's_order": {"agree": 3, "disagree": 0, "too_close_to_tell": 3}, "mean_difference": 0.105, "mean_absolute_difference_as_percent_of_the_mean_size": 19.1, "mean_absolute_difference_in_changes_between_members_as_percent_of_their_mean_size": 17.0}, "optB88-vdW against r²SCAN+rVV10": {"on_each_member's_sign": {"agree": 4, "disagree": 0}, "on_each_pair's_order": {"agree": 4, "disagree": 0, "too_close_to_tell": 2}, "mean_difference": -0.065, "mean_absolute_difference_as_percent_of_the_mean_size": 11.8, "mean_absolute_difference_in_changes_between_members_as_percent_of_their_mean_size": 14.9}, "HSE06-D3(BJ) against r²SCAN+rVV10": {"on_each_member's_sign": {"agree": 2, "disagree": 0}, "on_each_pair's_order": {"agree": 1, "disagree": 0}, "mean_difference": -0.015, "mean_absolute_difference_as_percent_of_the_mean_size": 3.0, "mean_absolute_difference_in_changes_between_members_as_percent_of_their_mean_size": 6.7}, "ωB97M-V against r²SCAN+rVV10": {"on_each_member's_sign": {"agree": 2, "disagree": 0}, "on_each_pair's_order": {"agree": 1, "disagree": 0}, "mean_difference": -0.05, "mean_absolute_difference_as_percent_of_the_mean_size": 10.1, "mean_absolute_difference_in_changes_between_members_as_percent_of_their_mean_size": 13.3}}}, {"quantity": "the energy of the fastest reaction's top on the full layer, from the reactants, in eV", "methods_and_checks": ["Plane-wave PAW DFT on slabs in the DFT code. Learned potentials proposed the structures, r²SCAN+rVV10 converged them, and any other method is a single point on those. Energies have no zero-point terms. Each member has the fastest of its searched reactions, by transition-state theory at 250 °C and 10 Pa, so the sort can change along the series. A product can fall back until its by-product leaves, or until a further step uses it up, which is assumed to take a second. An H atom that splits off an arriving molecule on a metal is assumed not to return. The layer is one packing in a small periodic cell, on an ideal slab, and a missing molecule repeats in every cell. A real layer has a range of gaps, and boundaries and dirt, and can spread aside to make room. A co-reactant can also change it, as by hydrolysing a silane's remaining ligands. So these numbers don't say whether a real film grows. No barrier in a layer has been checked against a measurement. Forty cases on layers were searched again, from another seed and with twice the effort. In r²SCAN+rVV10, 76 bound states moved by 0.06 eV on average (5% of the binding), and three were lower by 0.2 to 0.9 eV. 126 reactions' tops moved by 0.15 eV (13% of their mean distance from the gas's level): 12 were lower by 0.2 to 1.3 eV, and 14 higher by 0.2 to 1.0. So the fastest rate at 250 °C moved over a hundredfold on 17 of 75 faces. Both searches share their potentials and their rules for sites, and can miss the same path. These are calculated steps on ideal slabs, and no forecast of whether or where a film grows, even where the methods agree. A rule that we built on such steps called 22 of 50 published cases of selective deposition rightly (44%), where always saying “no selectivity” gets 25."], "members": [{"member": "amorphous Al₂O₃ with 7.2 OH per nm²", "note": "O–H* + GaMe₃ → O–GaMe₂* + CH₄. Somewhere on its path other bonds changed too, or an inhibitor was pushed up.", "r²SCAN+rVV10": 0.97, "rev-vdW-DF2": 1.19, "optB88-vdW": 1.01, "HSE06-D3(BJ)": 1.11, "ωB97M-V": 0.89}, {"member": "amorphous HfO₂ with 6.7 OH per nm²", "note": "O–H* + GaMe₃ → O–GaMe₂* + CH₄.", "r²SCAN+rVV10": 0.71, "rev-vdW-DF2": 1.02, "optB88-vdW": 0.79, "HSE06-D3(BJ)": 0.83, "ωB97M-V": 0.7}, {"member": "bare Mo(110)", "note": "[C₆H₅N]H* + GaMe₃ → [C₆H₅N]GaMe₂* + CH₄, where the inhibitor's group is in square brackets.", "r²SCAN+rVV10": 0.79, "rev-vdW-DF2": 0.94, "optB88-vdW": 0.84}, {"member": "bare TiN(100)", "note": "[C₆H₆N]* + GaMe₃ → Me* + [C₆H₆N]GaMe₂, where the inhibitor's group is in square brackets. Its top is a constrained structure, and no saddle.", "r²SCAN+rVV10": 1.94, "rev-vdW-DF2": 2.21, "optB88-vdW": 2.03}], "agreement": {"margin": 0.1, "all methods": {"on_each_member's_sign": {"agree": 4, "disagree": 0}, "on_each_pair's_order": {"agree": 5, "disagree": 0, "too_close_to_tell": 1}}, "rev-vdW-DF2 against r²SCAN+rVV10": {"on_each_member's_sign": {"agree": 4, "disagree": 0}, "on_each_pair's_order": {"agree": 5, "disagree": 0, "too_close_to_tell": 1}, "mean_difference": 0.237, "mean_absolute_difference_as_percent_of_the_mean_size": 21.5, "mean_absolute_difference_in_changes_between_members_as_percent_of_their_mean_size": 13.7}, "optB88-vdW against r²SCAN+rVV10": {"on_each_member's_sign": {"agree": 4, "disagree": 0}, "on_each_pair's_order": {"agree": 5, "disagree": 0, "too_close_to_tell": 1}, "mean_difference": 0.065, "mean_absolute_difference_as_percent_of_the_mean_size": 5.9, "mean_absolute_difference_in_changes_between_members_as_percent_of_their_mean_size": 4.7}, "HSE06-D3(BJ) against r²SCAN+rVV10": {"on_each_member's_sign": {"agree": 2, "disagree": 0}, "on_each_pair's_order": {"agree": 1, "disagree": 0}, "mean_difference": 0.13, "mean_absolute_difference_as_percent_of_the_mean_size": 15.5, "mean_absolute_difference_in_changes_between_members_as_percent_of_their_mean_size": 7.7}, "ωB97M-V against r²SCAN+rVV10": {"on_each_member's_sign": {"agree": 2, "disagree": 0}, "on_each_pair's_order": {"agree": 1, "disagree": 0}, "mean_difference": -0.045, "mean_absolute_difference_as_percent_of_the_mean_size": 5.4, "mean_absolute_difference_in_changes_between_members_as_percent_of_their_mean_size": 26.9}}}, {"quantity": "the whole precursor's adsorption energy on the layer with one molecule missing, in eV", "methods_and_checks": ["Plane-wave PAW DFT on slabs in the DFT code. Learned potentials proposed the structures, r²SCAN+rVV10 converged them, and any other method is a single point on those. Energies have no zero-point terms. Each member has the fastest of its searched reactions, by transition-state theory at 250 °C and 10 Pa, so the sort can change along the series. A product can fall back until its by-product leaves, or until a further step uses it up, which is assumed to take a second. An H atom that splits off an arriving molecule on a metal is assumed not to return. The layer is one packing in a small periodic cell, on an ideal slab, and a missing molecule repeats in every cell. A real layer has a range of gaps, and boundaries and dirt, and can spread aside to make room. A co-reactant can also change it, as by hydrolysing a silane's remaining ligands. So these numbers don't say whether a real film grows. No barrier in a layer has been checked against a measurement. Forty cases on layers were searched again, from another seed and with twice the effort. In r²SCAN+rVV10, 76 bound states moved by 0.06 eV on average (5% of the binding), and three were lower by 0.2 to 0.9 eV. 126 reactions' tops moved by 0.15 eV (13% of their mean distance from the gas's level): 12 were lower by 0.2 to 1.3 eV, and 14 higher by 0.2 to 1.0. So the fastest rate at 250 °C moved over a hundredfold on 17 of 75 faces. Both searches share their potentials and their rules for sites, and can miss the same path. These are calculated steps on ideal slabs, and no forecast of whether or where a film grows, even where the methods agree. A rule that we built on such steps called 22 of 50 published cases of selective deposition rightly (44%), where always saying “no selectivity” gets 25."], "members": [{"member": "amorphous Al₂O₃ with 7.2 OH per nm²", "r²SCAN+rVV10": -0.94, "rev-vdW-DF2": -0.77, "optB88-vdW": -1.02, "HSE06-D3(BJ)": -0.91, "ωB97M-V": -1.02}, {"member": "amorphous HfO₂ with 6.7 OH per nm²", "r²SCAN+rVV10": -0.7, "rev-vdW-DF2": -0.56, "optB88-vdW": -0.8, "HSE06-D3(BJ)": -0.76, "ωB97M-V": -0.77}, {"member": "bare Mo(110)", "r²SCAN+rVV10": -1.98, "rev-vdW-DF2": -1.65, "optB88-vdW": -1.65}, {"member": "bare TiN(100)", "r²SCAN+rVV10": -0.82, "rev-vdW-DF2": -0.67, "optB88-vdW": -0.91}], "agreement": {"margin": 0.1, "all methods": {"on_each_member's_sign": {"agree": 4, "disagree": 0}, "on_each_pair's_order": {"agree": 5, "disagree": 0, "too_close_to_tell": 1}}, "rev-vdW-DF2 against r²SCAN+rVV10": {"on_each_member's_sign": {"agree": 4, "disagree": 0}, "on_each_pair's_order": {"agree": 5, "disagree": 0, "too_close_to_tell": 1}, "mean_difference": 0.197, "mean_absolute_difference_as_percent_of_the_mean_size": 17.8, "mean_absolute_difference_in_changes_between_members_as_percent_of_their_mean_size": 14.9}, "optB88-vdW against r²SCAN+rVV10": {"on_each_member's_sign": {"agree": 4, "disagree": 0}, "on_each_pair's_order": {"agree": 6, "disagree": 0}, "mean_difference": 0.015, "mean_absolute_difference_as_percent_of_the_mean_size": 13.5, "mean_absolute_difference_in_changes_between_members_as_percent_of_their_mean_size": 32.8}, "HSE06-D3(BJ) against r²SCAN+rVV10": {"on_each_member's_sign": {"agree": 2, "disagree": 0}, "on_each_pair's_order": {"agree": 1, "disagree": 0}, "mean_difference": -0.015, "mean_absolute_difference_as_percent_of_the_mean_size": 5.5, "mean_absolute_difference_in_changes_between_members_as_percent_of_their_mean_size": 37.5}, "ωB97M-V against r²SCAN+rVV10": {"on_each_member's_sign": {"agree": 2, "disagree": 0}, "on_each_pair's_order": {"agree": 1, "disagree": 0}, "mean_difference": -0.075, "mean_absolute_difference_as_percent_of_the_mean_size": 9.1, "mean_absolute_difference_in_changes_between_members_as_percent_of_their_mean_size": 4.2}}}, {"quantity": "the energy of the fastest reaction's top on the layer with one molecule missing, from the reactants, in eV", "methods_and_checks": ["Plane-wave PAW DFT on slabs in the DFT code. Learned potentials proposed the structures, r²SCAN+rVV10 converged them, and any other method is a single point on those. Energies have no zero-point terms. Each member has the fastest of its searched reactions, by transition-state theory at 250 °C and 10 Pa, so the sort can change along the series. A product can fall back until its by-product leaves, or until a further step uses it up, which is assumed to take a second. An H atom that splits off an arriving molecule on a metal is assumed not to return. The layer is one packing in a small periodic cell, on an ideal slab, and a missing molecule repeats in every cell. A real layer has a range of gaps, and boundaries and dirt, and can spread aside to make room. A co-reactant can also change it, as by hydrolysing a silane's remaining ligands. So these numbers don't say whether a real film grows. No barrier in a layer has been checked against a measurement. Forty cases on layers were searched again, from another seed and with twice the effort. In r²SCAN+rVV10, 76 bound states moved by 0.06 eV on average (5% of the binding), and three were lower by 0.2 to 0.9 eV. 126 reactions' tops moved by 0.15 eV (13% of their mean distance from the gas's level): 12 were lower by 0.2 to 1.3 eV, and 14 higher by 0.2 to 1.0. So the fastest rate at 250 °C moved over a hundredfold on 17 of 75 faces. Both searches share their potentials and their rules for sites, and can miss the same path. These are calculated steps on ideal slabs, and no forecast of whether or where a film grows, even where the methods agree. A rule that we built on such steps called 22 of 50 published cases of selective deposition rightly (44%), where always saying “no selectivity” gets 25."], "members": [{"member": "amorphous Al₂O₃ with 7.2 OH per nm²", "note": "[C₆H₆N]* + GaMe₃ → Me* + [C₆H₆N]GaMe₂, where the inhibitor's group is in square brackets. Somewhere on its path other bonds changed too, or an inhibitor was pushed up.", "r²SCAN+rVV10": 0.34, "rev-vdW-DF2": 0.48, "optB88-vdW": 0.25, "HSE06-D3(BJ)": 0.39, "ωB97M-V": 0.24}, {"member": "amorphous HfO₂ with 6.7 OH per nm²", "note": "O–H* + GaMe₃ → O–GaMe₂* + CH₄.", "r²SCAN+rVV10": -0.26, "rev-vdW-DF2": 0.03, "optB88-vdW": -0.2, "HSE06-D3(BJ)": -0.19, "ωB97M-V": -0.18}, {"member": "bare Mo(110)", "note": "GaMe₃ → its products* (Ga–C parted). It's taken to have no barrier, which DFT didn't test."}, {"member": "bare TiN(100)", "note": "[C₆H₆N]* + GaMe₃ → Me* + [C₆H₆N]GaMe₂, where the inhibitor's group is in square brackets.", "r²SCAN+rVV10": 0.1, "rev-vdW-DF2": 0.29, "optB88-vdW": 0.06}], "agreement": {"margin": 0.1, "all methods": {"on_each_member's_sign": {"agree": 1, "disagree": 0, "too_close_to_tell": 2}, "on_each_pair's_order": {"agree": 3, "disagree": 0}}, "rev-vdW-DF2 against r²SCAN+rVV10": {"on_each_member's_sign": {"agree": 1, "disagree": 0, "too_close_to_tell": 2}, "on_each_pair's_order": {"agree": 3, "disagree": 0}, "mean_difference": 0.207, "mean_absolute_difference_as_percent_of_the_mean_size": 88.6, "mean_absolute_difference_in_changes_between_members_as_percent_of_their_mean_size": 25.0}, "optB88-vdW against r²SCAN+rVV10": {"on_each_member's_sign": {"agree": 2, "disagree": 0, "too_close_to_tell": 1}, "on_each_pair's_order": {"agree": 3, "disagree": 0}, "mean_difference": -0.0233, "mean_absolute_difference_as_percent_of_the_mean_size": 27.1, "mean_absolute_difference_in_changes_between_members_as_percent_of_their_mean_size": 25.0}, "HSE06-D3(BJ) against r²SCAN+rVV10": {"on_each_member's_sign": {"agree": 2, "disagree": 0}, "on_each_pair's_order": {"agree": 1, "disagree": 0}, "mean_difference": 0.06, "mean_absolute_difference_as_percent_of_the_mean_size": 20.0, "mean_absolute_difference_in_changes_between_members_as_percent_of_their_mean_size": 3.3}, "ωB97M-V against r²SCAN+rVV10": {"on_each_member's_sign": {"agree": 2, "disagree": 0}, "on_each_pair's_order": {"agree": 1, "disagree": 0}, "mean_difference": -0.01, "mean_absolute_difference_as_percent_of_the_mean_size": 30.0, "mean_absolute_difference_in_changes_between_members_as_percent_of_their_mean_size": 30.0}}}]}